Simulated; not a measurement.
{"formula": "Fr2CuCrSe4", "space_group": "Fddd", "property": "Bader charges", "method": {"name": "r²SCAN+rVV10, with Bader's analysis of the density", "program": "our DFT code", "known_error": "In our tests on over 100 crystals, our DFT code's and VASP's mean charges of an element differed by 0.01 e in the median, and by about 0.3 e at most, in perchlorates, where our DFT code's match a calculation with all the electrons."}, "notes": ["A Bader charge is not an oxidation state: in a salt it's usually smaller, and in an alloy it also counts how the atoms share the space.", "Our own script averages the atoms' charges, and gives any maximum of the density on a bond between two like atoms of a non-metal or metalloid to those atoms.", "Electrons between the atoms, as in an electride, count as an atom's unless the density has a maximum there.", "The values leave out spin–orbit coupling.", "The remaining notes are on the crystal's structure and ground state.", "Nearly all the compounds of Fr from which the hull is built are copies of like elements' compounds, so a missing competing phase is likelier than usual.", "Without a U, r²SCAN+rVV10 can turn an insulating sulfide or selenide with moments into a metal, as r²SCAN did GaV₄S₈ in our tests, though most such metals had no gap in HSE06 either.", "r²SCAN+rVV10 can give a metal moments that are too large, or that the real one lacks, and can choose the wrong order."], "values": {"mean_charges_e": {"Fr": 0.81, "Cu": 0.42, "Cr": 1.18, "Se": -0.81}, "mean_basin_volumes_Å3": {"Fr": 42.4, "Cu": 14.4, "Cr": 11.3, "Se": 36.8}}, "structure": {"origin_choice": 2, "cell": {"a": 5.709, "b": 14.488, "c": 24.935}, "sites": [["Fr", "16g", 0.125, 0.125, 0.3025], ["Cu", "8a", 0.125, 0.125, 0.125], ["Cr", "8b", 0.125, 0.125, 0.625], ["Se", "32h", 0.1099, 0.2839, 0.8229]], "relaxed_in": "r²SCAN+rVV10", "starting_structure": "a guess, made by putting other elements into another crystal's structure, with its cell estimated from like compounds, by learned potentials and a fit to DFT's volumes"}, "ground_state": {"method": "r²SCAN+rVV10", "program": "our DFT code", "energy_above_hull_meV_per_atom": 40, "magnetic_order": "ferromagnetic"}, "run_times": {"this_property": ["Our DFT code, r²SCAN+rVV10 single point with Bader charges (16 atoms, 240 k-points, spin-polarised): 2.6 min on 16 vCPUs (Intel Xeon)."]}}